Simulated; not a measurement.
{"series": "The Σ35 (513)[11-2] symmetric tilt boundary in fluorite crystals", "what_changes": "the crystal", "about": "These values are gathered from the members' own records, and the series may have further members that aren't given here. A pair of members is compared in the methods that have both. The methods disagree on it if two put it in opposite orders, each by more than any stated margin, and it's otherwise too close to tell if one is within that margin. Signs are counted likewise. A percentage is null where the mean size is within the margin. Agreement between methods doesn't show that they're right.", "quantities": [{"quantity": "the boundary's energy, in J/m²"}, {"quantity": "the work of separation, in J/m²"}, {"quantity": "the excess volume, in Å³/Å²", "methods_and_checks": ["DFT at 0 K in the DFT code, on the lowest form that a search with potentials found, but for any that was set aside. r²SCAN relaxed it, and PBEsol and RPBE are single points, scaled to their own bulk volumes. The boundary has the crystal's own composition. The parted faces keep the boundary's repeat, with no larger reconstruction, and may keep part of the boundary. A larger repeat or a further search may find a weaker cut. Our energies of conducting compounds' boundaries have no lab check, as we found no usable measurement."], "members": [{"member": "CoSi2", "note": "So one of another composition may be lower.", "r²SCAN": 0.31}, {"member": "NiSi2", "note": "Few or none of the search's random starts led straight to this form, so a lower one may well exist. ", "r²SCAN": 0.23}]}]}